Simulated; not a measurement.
{"property": "the binding of an adsorbed atom to a step, and its effect on the step's energy", "crystal": "fcc Co", "terrace": "(111)", "step": "the B step (close-packed, with a triangular microfacet)", "guest": "Cl", "series": ["Adsorbed atoms at the B step (close-packed, with a triangular microfacet) on fcc Co(111), by the guest", "Cl adsorbed at steps, by the surface and its step"], "method": "Plane-wave PAW DFT in VASP 6.6.1, in r²SCAN+rVV10, PBEsol and RPBE, with the datasets Cl and Co (made for PBE), a cutoff of 400 eV and 0.3 eV of first-order Methfessel–Paxton smearing, from which the energies are extrapolated to none. In rVV10, b is 11.95. PBEsol relaxed the atoms, keeping their symmetry, until no force passed 0.018 eV/Å, with rough real-space projectors and 12 k-points in the whole zone. Each method's energy is a single point on that structure, stretched to the method's own bulk lattice, on 20 k-points in PBEsol and as dense a mesh in the others. The host began ferromagnetic, with collinear spins. The guest began with no moment. The guest's moment is that within its PAW sphere, and is positive along the magnetisation. There is no spin–orbit, zero-point or thermal term. No reconstruction was tried, though some real faces and edges have one. The slab is a (332) vicinal face of 81 atoms, about 5 layers thick with its lowest 39 atoms held, whose terraces are 11.3 Å wide. It has one guest in each 7.3 Å along the steps. All sites share that cell and k-mesh, and the single points have a dipole correction.", "definitions": "The guest was relaxed from 4 hollow, bridge and top sites in the terrace's middle, and from 6 at the step: the hollows beside its edge or its foot, which is the lower terrace's first bare row, and the edge's bridges and tops. Of those starts, 2 were stopped after at most 15 steps, while still moving and over 0.5 eV above the lowest at the same place. Starts that ended alike are listed once, and one that slid to a repeat of a terrace's site nearer to a step is left out, though it can lie lower. Up to three sites at each place, within 0.15 eV of its lowest, then had each method's single point. No vibrations were calculated, so some sites may be saddles. Sites under the surface, at kinks or in place of a host's atom weren't tried, and may lie lower. The binding is the lowest energy in the terrace's middle less the lowest at the step, so a positive one means that the guest gathers at steps. The ratio of occupancies is the Boltzmann factor of that alone, for dilute guests in equilibrium. The change in the step's energy is for moving one guest from the terraces to each 7.3 Å of step. Distances are PBEsol's, with the edge and the terrace's plane taken at the unrelaxed sites, and neighbours' coordinates are along the step, across it towards the lower terrace, and up from the terrace. A change in the work function is from the clean slab's, is converged only to about 0.04 eV, and is left out where a run's density hadn't settled enough for that.", "known_errors": "This method missed our check against 30 observations of whether a guest gathers at steps, which asked it to beat always guessing steps. The sign of r²SCAN+rVV10's binding was right in 27 of the 29 that it was run on, and PBEsol's and RPBE's in 28 of 30, exactly as many as by that guess. Every wrong sign was that of a binding within about 0.06 eV of zero, and r²SCAN+rVV10's for Fe in Pt compared unlike magnetic states. The test is weak: only two of the observed guests stay on terraces, several were seen as rows and not as single atoms, and it doesn't test the binding's size. Those counts are for our usual k-mesh. On a denser one, r²SCAN+rVV10's binding of S on Cu(100) goes from just under zero to 0.02 eV, which makes that sign wrong too. The cell's size is the largest numerical error that we found. In PBEsol tests of guests on Cu, Mo and Ru, terraces about 1.5 times as wide moved the binding by 0.01 to 0.12 eV, which is 5 to 40% of those over 0.1 eV. From five to seven layers, that of Cu in Mo ranged from 0.30 to 0.35 eV. From five to eight, that of In in Cu fell from 0.13 to 0.09 eV, though on a denser k-mesh only from 0.11 to 0.10. Denser meshes moved four guests' bindings by at most 0.02 eV (17%), but that of S on a thinner slab of Cu(100) from 0.03 to 0.06 eV. For 40 guests on Cu and Ag that we chose for their sensitivity to the mesh, one 1.4 times as dense each way as our usual one moved the bindings by a median of 0.03 eV and by at most 0.05 eV, and those over 0.1 eV by 4 to 30%. On Al, a mesh 1.7 times as dense each way as our usual one moved them by up to 0.05 eV, which took that of Ag from 0.25 to 0.20 eV (20%). Relaxing in each method moved those of In and O on Cu, which have no spin, by under 0.01 eV (5%). In r²SCAN+rVV10 it lowered that of Mo in Cu, whose moment differs between methods, by 0.03 eV (19%). Randomly moved starts found no lower site in four cases. For cobalt, r²SCAN+rVV10 may be unreliable. Unlike PBEsol, RPBE and the LDA, it puts the fcc crystal below the hcp one in our runs, and its energies of steps on fcc Co(100) are 53 to 71% above PBEsol's.", "binding_to_the_step_eV": {"r²SCAN+rVV10": 0.27, "PBEsol": 0.28, "RPBE": 0.37}, "agreement": "The methods agree on its sign, and their range is 33% of their mean.", "lowest_at_the_step": {"r²SCAN+rVV10": "site 4", "PBEsol": "site 3, or site 4, within 0.05 eV", "RPBE": "site 4"}, "check_of_the_k_mesh": "On the relaxations' mesh, which is about 1.5 times as coarse each way, PBEsol's binding changes by +1 meV (0%), and its energies relative to the terrace by up to 1 meV. The values' own mesh usually errs by much less.", "log10_of_the_ratio_of_the_best_step_site's_occupancy_to_the_best_terrace_site's": {"25 °C": {"r²SCAN+rVV10": 4.6, "PBEsol": 4.7, "RPBE": 6.3}, "200 °C": {"r²SCAN+rVV10": 2.9, "PBEsol": 2.9, "RPBE": 3.9}, "400 °C": {"r²SCAN+rVV10": 2.0, "PBEsol": 2.1, "RPBE": 2.8}}, "change_in_the_step's_energy_at_this_coverage_meV_per_ang": {"r²SCAN+rVV10": -36, "PBEsol": -38, "RPBE": -49}, "clean_step_energy_from_thicker_slabs_meV_per_ang": {"r²SCAN+rVV10": 178, "PBEsol": 191, "RPBE": 150}, "sites": [{"site": 1, "place": "on the terrace, in an fcc hollow", "nearest_atoms": "3 Co of the terrace at 2.27 to 2.28 Å", "above_the_terrace's_plane_ang": 1.77, "energy_relative_to_the_lowest_on_the_terrace_eV": {"r²SCAN+rVV10": 0.09, "PBEsol": 0.0, "RPBE": 0.01}, "moment_muB": {"r²SCAN+rVV10": 0.1, "PBEsol": 0.1, "RPBE": 0.1}, "neighbours_from_the_guest_ang": ["Co 1.25 0.72 -1.76", "Co -1.25 0.72 -1.76", "Co 0.00 -1.45 -1.75"]}, {"site": 2, "place": "on the terrace, in an hcp hollow", "nearest_atoms": "3 Co of the terrace at 2.28 Å", "above_the_terrace's_plane_ang": 1.77, "energy_relative_to_the_lowest_on_the_terrace_eV": {"r²SCAN+rVV10": 0.0, "PBEsol": 0.0, "RPBE": 0.0}, "moment_muB": {"r²SCAN+rVV10": 0.1, "PBEsol": 0.1, "RPBE": 0.1}}, {"site": 3, "place": "at the step, in an fcc hollow", "nearest_atoms": "2 Co of the edge at 2.25 Å and 1 Co of the terrace at 2.35 Å", "beyond_the_edge_ang": -0.51, "above_the_edge_ang": 1.72, "energy_relative_to_the_lowest_on_the_terrace_eV": {"r²SCAN+rVV10": -0.2, "PBEsol": -0.28, "RPBE": -0.28}, "moment_muB": {"r²SCAN+rVV10": 0.1, "PBEsol": 0.1, "RPBE": 0.1}, "neighbours_from_the_guest_ang": ["Co 1.28 0.47 -1.79", "Co -1.28 0.47 -1.79", "Co 0.00 -1.63 -1.70"]}, {"site": 4, "place": "at the step", "nearest_atoms": "2 Co of the edge at 2.21 Å", "beyond_the_edge_ang": 0.55, "above_the_edge_ang": 1.68, "energy_relative_to_the_lowest_on_the_terrace_eV": {"r²SCAN+rVV10": -0.27, "PBEsol": -0.24, "RPBE": -0.37}, "moment_muB": {"r²SCAN+rVV10": 0.1, "PBEsol": 0.1, "RPBE": 0.1}}, {"site": 5, "place": "at the step, in an hcp hollow", "nearest_atoms": "1 Co of the edge at 2.26 Å and 2 Co of the terrace at 2.31 Å", "beyond_the_edge_ang": -1.28, "above_the_edge_ang": 1.76, "energy_above_this_place's_lowest_in_the_relaxations_eV": {"PBEsol": 0.29}, "moment_muB": {"PBEsol": 0.1}}, {"site": 6, "place": "at the step", "nearest_atoms": "1 Co of the edge at 2.22 Å and 1 Co of the terrace at 2.34 Å", "beyond_the_edge_ang": 2.2, "above_the_edge_ang": 0.36, "energy_above_this_place's_lowest_in_the_relaxations_eV": {"PBEsol": 0.54}, "moment_muB": {"PBEsol": 0.1}}], "clean_slab_in_PBEsol": {"work_function_eV": 4.91, "atom_of_the_terrace": {"neighbours_within_2.9_ang": 9, "filled_d_states'_centre_relative_to_the_Fermi_level_eV": -2.08}, "atom_of_the_foot": {"neighbours_within_2.9_ang": 11, "filled_d_states'_centre_relative_to_the_Fermi_level_eV": -2.21}, "atom_of_the_edge": {"neighbours_within_2.9_ang": 7, "filled_d_states'_centre_relative_to_the_Fermi_level_eV": -2.0}}, "bulk_lattices_ang": {"r²SCAN+rVV10": {"a": 3.503}, "PBEsol": {"a": 3.462}, "RPBE": {"a": 3.552}}, "bulk_moments_muB": {"r²SCAN+rVV10": 1.88, "PBEsol": 1.62, "RPBE": 1.7}, "run_times": ["r²SCAN+rVV10 fit of a bulk lattice, in VASP (1 atoms): 258 s on 16 vCPUs (AMD EPYC).", "PBEsol fit of a bulk lattice, in VASP (1 atoms): 46 s on 16 vCPUs (Intel Xeon).", "RPBE fit of a bulk lattice, in VASP (1 atoms): 104 s on 16 vCPUs (AMD EPYC).", "PBEsol relaxation of a slab, in VASP, which ended unfinished, 2 runs (27 atoms): 2,250 to 3,512 s each on 16 vCPUs (AMD EPYC).", "PBEsol relaxation of a slab, in VASP (27 atoms): 654 s on 16 vCPUs (AMD EPYC).", "PBEsol relaxation of a slab, in VASP, 8 runs (82 atoms): 1,595 to 5,429 s each on 32 vCPUs (AMD EPYC, Intel Xeon).", "PBEsol relaxation of a slab, in VASP, which ended unfinished, 6 runs (82 atoms): 4,033 to 7,369 s each on 32 vCPUs (AMD EPYC).", "PBEsol single point of a slab, in VASP, 6 runs (81 to 82 atoms): 3,240 to 5,106 s each on 32 vCPUs (AMD EPYC).", "r²SCAN+rVV10 single point of a slab, in VASP, 4 runs (82 atoms): 5,785 to 7,755 s each on 32 vCPUs (AMD EPYC, Intel Xeon).", "RPBE single point of a slab, in VASP, 4 runs (82 atoms): 3,940 to 5,229 s each on 32 vCPUs (AMD EPYC, Intel Xeon)."]}